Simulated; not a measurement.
{"formula": "Ba2AgSb3", "space_group": "Fmmm", "property": "plasma frequency and Fermi velocity", "method": {"name": "r²SCAN+rVV10", "program": "The DFT code and BoltzTraP2 26.3.1", "known_error": "In our tests on 28 metals, its plasma frequencies missed the measured ones by 13% in the median and were mostly too high, most of all in the magnets Fe and FeSn, at 1.7 and 2.6 times the measured."}, "notes": ["BoltzTraP2 interpolated the bands from 251 irreducible k-points. The sums over the Fermi surface are at 300 K, without spin–orbit coupling. The plasma frequency is Drude's, unscreened. All electrons are taken to have one mean free path λ, which isn't calculated. Correlations that make electrons heavier are left out."], "values": {"plasma_frequency_eV": 2.4, "rms_fermi_velocity_1e5_m_per_s": 4.99, "resistivity_times_mean_free_path_1e-16_ohm_m2": 45.9, "lowest_plasma_frequency_eV": 1.24, "highest_plasma_frequency_eV": 3.15, "resistivity_times_mean_free_path_along_best_axis_1e-16_ohm_m2": 29.9, "resistivity_times_mean_free_path_along_worst_axis_1e-16_ohm_m2": 131}, "structure": {"cell": {"a": 9.654, "b": 10.48, "c": 16.171}, "sites": [["Ba", "8f", 0.25, 0.25, 0.25], ["Ba", "8g", 0.2414, 0, 0], ["Ag", "8i", 0, 0, 0.325], ["Sb", "8i", 0, 0, 0.159], ["Sb", "16m", 0, 0.2203, 0.4114]], "relaxed_in": "r²SCAN+rVV10", "starting_structure": "a guess, made by putting other elements into a known structure and scaling its cell"}, "ground_state": {"method": "r²SCAN+rVV10", "program": "dft", "energy_above_hull_meV_per_atom": 94, "magnetic_order": "none"}, "notes_on_the_results": {"notes": ["The plasma frequency is 3.15 eV along b, 2.40 along c and 1.24 along a, with a root mean square of 2.40. On their own k-mesh, these sums have 0.30 states per eV and atom at the Fermi level.", "The resistivity times λ is 29.9 × 10⁻¹⁶ Ω m² along b, 41.0 along c and 131 along a, with a harmonic mean of 45.9."]}, "run_times": {"this_property": ["r²SCAN+rVV10 single point with band energies, 5 runs (12 atoms, 128 k-points): from 12 s (bands at 42 k-points) to 43 s (bands at 320 k-points) on 16 vCPUs (AMD EPYC), summing to 1.9 min.", "BoltzTraP2, band interpolation and Boltzmann transport, 3 runs (12 atoms, 4 bands): from 3 s (42 irreducible k-points) to 3 s (251 irreducible k-points) on 4 vCPUs (AMD EPYC), summing to 9 s.", "Together these used 30 vCPU-minutes."]}}